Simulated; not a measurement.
{"series": "Wet etching by water, helped by H₂SO₄, with 3 further water molecules: SiF₃ bound to SiH₃ through a bridge", "what_changes": "the bridge", "about": "These values are gathered from the members' own records, and the series may have further members that aren't given here. A pair of members is compared in the methods that have both. The methods disagree on it if two put it in opposite orders, each by more than any stated margin, and it's otherwise too close to tell if one is within that margin. Signs are counted likewise. A percentage is null where the mean size is within the margin. Agreement between methods doesn't show that they're right.", "quantities": [{"quantity": "the free-energy barrier at 25 °C, in kJ/mol, as the largest rise from the separate reactants, their complex or an intermediate", "methods_and_checks": ["Each cluster is a free molecule, whose name gives the bond that breaks after a dash, or as atoms 1 and 2 of its SMILES, and one step's rate isn't a film's etch rate. The functionals' values are def2-TZVPD single points by PySCF 2.15.1, in SMD water unless another continuum is named, on B3LYP-D4's structures, which a learned potential proposed, and with B3LYP-D4's vibrations. Any CCSD(T) is Psi4 1.11's DLPNO, with MP2's correction to the basis limit and ωB97M-V's solvation. The separate reactants are the cluster alone, and the etchant with its waters, each at 1 mol/L but for water, which is pure. Every method's barrier is along the path whose top is the lowest found by ωB97M-V, though it may start from a minimum beside that path, and every method's highest free energy is on that same path, which needn't be the lowest by the other methods. These calculations missed their check against measurements. ωB97M-V's barriers are 13 kJ/mol (17%) off on average for molecules in water, and order 49 of 53 clearly different pairs rightly, but its differences are about as far off as the measured ones are large. Against films' etch rates it's 27 kJ/mol (30%) off for Si, Ge and their compounds, and 44 (54%) too low for metals' oxides. It orders only 24 of 35 clear pairs of films rightly, and wrongly makes nitride faster than silica in dilute HF, and Ge slower than Si in H₂O₂.", "Water's own path also runs in such a bath, so a barrier above water's doesn't mean that this etchant slows the step.", "The etchant's parts start together, and the cost of bringing them together from a dilute bath is left out."], "members": [{"member": "SiF₃–OSiH₃", "note": "Associative. Its zero leaves out the coming together of HSO₄⁻ and H₃O⁺ from a dilute bath, whose free energy is +13 kJ/mol by ωB97M-V at 1 mol/L, from three waters round each.", "ωB97M-V": 45.8, "PBE0-D3(BJ)": 50.7, "r²SCAN-D4": 46.5, "LC-ωPBE-D3(BJ)": 49.2, "ωB97M-V in C-PCM": 54.8}, {"member": "SiF₃–NHSiH₃", "note": "Associative. Its zero leaves out the coming together of HSO₄⁻ and H₃O⁺ from a dilute bath, whose free energy is +13 kJ/mol by ωB97M-V at 1 mol/L, from three waters round each. Its record lists a doubt.", "ωB97M-V": 48.2, "PBE0-D3(BJ)": 38.7, "r²SCAN-D4": 42.7, "LC-ωPBE-D3(BJ)": 51.7, "ωB97M-V in C-PCM": 51.6}, {"member": "SiF₃–N(SiH₃)₂", "note": "Associative. Its zero leaves out the coming together of HSO₄⁻ and H₃O⁺ from a dilute bath, whose free energy is +13 kJ/mol by ωB97M-V at 1 mol/L, from three waters round each.", "ωB97M-V": 47.5, "PBE0-D3(BJ)": 54.2, "r²SCAN-D4": 45.1, "LC-ωPBE-D3(BJ)": 45.8, "ωB97M-V in C-PCM": 53.9}], "agreement": {"margin": 4.0, "all methods": {"on_each_member's_sign": {"agree": 3, "disagree": 0}, "on_each_pair's_order": {"agree": 0, "disagree": 1, "too_close_to_tell": 2}}, "PBE0-D3(BJ) against ωB97M-V": {"on_each_member's_sign": {"agree": 3, "disagree": 0}, "on_each_pair's_order": {"agree": 0, "disagree": 0, "too_close_to_tell": 3}, "mean_difference": 0.7, "mean_absolute_difference_as_percent_of_the_mean_size": 14.9, "mean_absolute_difference_in_changes_between_members_as_percent_of_their_mean_size": null}, "r²SCAN-D4 against ωB97M-V": {"on_each_member's_sign": {"agree": 3, "disagree": 0}, "on_each_pair's_order": {"agree": 0, "disagree": 0, "too_close_to_tell": 3}, "mean_difference": -2.4, "mean_absolute_difference_as_percent_of_the_mean_size": 6.1, "mean_absolute_difference_in_changes_between_members_as_percent_of_their_mean_size": null}, "LC-ωPBE-D3(BJ) against ωB97M-V": {"on_each_member's_sign": {"agree": 3, "disagree": 0}, "on_each_pair's_order": {"agree": 0, "disagree": 0, "too_close_to_tell": 3}, "mean_difference": 1.73, "mean_absolute_difference_as_percent_of_the_mean_size": 6.1, "mean_absolute_difference_in_changes_between_members_as_percent_of_their_mean_size": null}, "ωB97M-V in C-PCM against ωB97M-V": {"on_each_member's_sign": {"agree": 3, "disagree": 0}, "on_each_pair's_order": {"agree": 0, "disagree": 0, "too_close_to_tell": 3}, "mean_difference": 6.27, "mean_absolute_difference_as_percent_of_the_mean_size": 13.3, "mean_absolute_difference_in_changes_between_members_as_percent_of_their_mean_size": null}}}, {"quantity": "the path's highest free energy above the separate reactants at 25 °C, in kJ/mol", "methods_and_checks": ["Each cluster is a free molecule, whose name gives the bond that breaks after a dash, or as atoms 1 and 2 of its SMILES, and one step's rate isn't a film's etch rate. The functionals' values are def2-TZVPD single points by PySCF 2.15.1, in SMD water unless another continuum is named, on B3LYP-D4's structures, which a learned potential proposed, and with B3LYP-D4's vibrations. Any CCSD(T) is Psi4 1.11's DLPNO, with MP2's correction to the basis limit and ωB97M-V's solvation. The separate reactants are the cluster alone, and the etchant with its waters, each at 1 mol/L but for water, which is pure. Every method's barrier is along the path whose top is the lowest found by ωB97M-V, though it may start from a minimum beside that path, and every method's highest free energy is on that same path, which needn't be the lowest by the other methods. These calculations missed their check against measurements. ωB97M-V's barriers are 13 kJ/mol (17%) off on average for molecules in water, and order 49 of 53 clearly different pairs rightly, but its differences are about as far off as the measured ones are large. Against films' etch rates it's 27 kJ/mol (30%) off for Si, Ge and their compounds, and 44 (54%) too low for metals' oxides. It orders only 24 of 35 clear pairs of films rightly, and wrongly makes nitride faster than silica in dilute HF, and Ge slower than Si in H₂O₂.", "Water's own path also runs in such a bath, so a barrier above water's doesn't mean that this etchant slows the step.", "The etchant's parts start together, and the cost of bringing them together from a dilute bath is left out."], "members": [{"member": "SiF₃–OSiH₃", "ωB97M-V": 45.8, "PBE0-D3(BJ)": 50.7, "r²SCAN-D4": 46.5, "LC-ωPBE-D3(BJ)": 49.2, "ωB97M-V in C-PCM": 54.8}, {"member": "SiF₃–NHSiH₃", "ωB97M-V": 39.3, "PBE0-D3(BJ)": 38.7, "r²SCAN-D4": 33.0, "LC-ωPBE-D3(BJ)": 35.6, "ωB97M-V in C-PCM": 51.6}, {"member": "SiF₃–N(SiH₃)₂", "ωB97M-V": 47.5, "PBE0-D3(BJ)": 54.2, "r²SCAN-D4": 45.1, "LC-ωPBE-D3(BJ)": 45.1, "ωB97M-V in C-PCM": 53.9}], "agreement": {"margin": 4.0, "all methods": {"on_each_member's_sign": {"agree": 3, "disagree": 0}, "on_each_pair's_order": {"agree": 0, "disagree": 0, "too_close_to_tell": 3}}, "PBE0-D3(BJ) against ωB97M-V": {"on_each_member's_sign": {"agree": 3, "disagree": 0}, "on_each_pair's_order": {"agree": 2, "disagree": 0, "too_close_to_tell": 1}, "mean_difference": 3.67, "mean_absolute_difference_as_percent_of_the_mean_size": 9.2, "mean_absolute_difference_in_changes_between_members_as_percent_of_their_mean_size": 89.0}, "r²SCAN-D4 against ωB97M-V": {"on_each_member's_sign": {"agree": 3, "disagree": 0}, "on_each_pair's_order": {"agree": 2, "disagree": 0, "too_close_to_tell": 1}, "mean_difference": -2.67, "mean_absolute_difference_as_percent_of_the_mean_size": 7.1, "mean_absolute_difference_in_changes_between_members_as_percent_of_their_mean_size": 85.4}, "LC-ωPBE-D3(BJ) against ωB97M-V": {"on_each_member's_sign": {"agree": 3, "disagree": 0}, "on_each_pair's_order": {"agree": 2, "disagree": 0, "too_close_to_tell": 1}, "mean_difference": -0.9, "mean_absolute_difference_as_percent_of_the_mean_size": 7.2, "mean_absolute_difference_in_changes_between_members_as_percent_of_their_mean_size": 86.6}, "ωB97M-V in C-PCM against ωB97M-V": {"on_each_member's_sign": {"agree": 3, "disagree": 0}, "on_each_pair's_order": {"agree": 0, "disagree": 0, "too_close_to_tell": 3}, "mean_difference": 9.23, "mean_absolute_difference_as_percent_of_the_mean_size": 20.9, "mean_absolute_difference_in_changes_between_members_as_percent_of_their_mean_size": 72.0}}}]}